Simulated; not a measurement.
{"material": "I-42d MgSiAs₂(101) on Ima2 Sr₂In₂O₅(100)", "family": "junctions of semiconductors and insulators", "design": {"substrate": "Sr2In2O5", "film": "MgSiAs2", "fit": 1}, "method": "One abrupt interface between two stoichiometric slabs in vacuum, at 0 K, with the film strained to the substrate. Indices are on the axes of each space group's standard setting. Each crystal was relaxed beforehand in r²SCAN+rVV10 in VASP. The learned potential PET-MAD ranked its faces and endings, and with D3 chose the arrangement, and but for magnetic metals and some other magnets set the film's thinning and inner displacements and each slab's far face, which DFT holds as they are. r²SCAN+rVV10 in our DFT code (PAW, 480 eV, dipole correction) relaxed up to 6 Å on each side of the interface, and the same atoms of each slab alone, for up to three pairs of endings. The values are those of the pair with the highest work of separation less the cost of its two cuts, which is the potential's less what the bare slabs gain in DFT. That pair's bare substrate is then looked up in a table, made once beforehand, of the slabs that this library's calculations relaxed for the same cut of that face. The lowest in the same cell and on the same k-mesh is taken, unless one on another mesh, or in a smaller cell that tiles this one, is clearly lower. Any with more paired anions is passed over. The table's slab is run as it stands, in this cell and on this k-mesh, and here it's 0.43 J/m² lower than the search's own. So the work of separation, the substrate's bare levels and the dipole are that slab's. The bare film is the search's own, and may not be its lowest. The field that carries the joined cell's band edges to the interface is still fitted with the search's own slab. Band edges are those of the unstrained bulk crystals in HSE06, plus any spin–orbit shift, lined up by the atoms' potentials in each slab's middle, and followed to the interface along any field there. The spin–orbit shifts of Sr₂In₂O₅ and MgSiAs₂ are from r²SCAN in VASP. For Sr₂In₂O₅, VASP's first run ended with a residual of over 0.02 in its density, so the shifts are a second's, which left the kinetic energy's density unmixed.", "check_against_measurements": {"summary": "The valence offsets were compared with published measurements on 103 pairs, whatever face was measured, and the conduction offsets on 40, many of them derived from measured gaps. They were 0.91 and 0.93 eV off (root mean square). Half of the valence offsets were within 0.38 eV, but 19 missed by over 1 eV, and the worst by 3.9 eV. Sorted afterwards, those with a face that is said to be made neutral by a partly filled plane, or with a warning of a field, did no better than predicting no change, and those with a gap of over 6 eV were about 1.2 eV off. The work and the dipole are unchecked. About a fifth of the library was added after this comparison: most of its magnets, ordered alloys and semimetals, every crystal of over 24 atoms, and those with Pr, Nd or a noble gas.", "properties": {"valence offset": {"bar": "missed, with a mean error in a change of 0.92 eV, against a bar of 0.35 and 1.76 for predicting no change", "least_change_taken_as_resolved": "0.95 eV"}, "conduction offset": {"bar": "missed, with a mean error in a change of 0.70 eV, against a bar of 0.35 and 1.42 for predicting no change", "least_change_taken_as_resolved": "0.95 eV"}}}, "known_limit": "Our DFT code often warns that a k-mesh, which is shifted off Γ, lacks the crystal's symmetry. For 107 bulk crystals with that warning, the HSE06 gaps were within 0.1 eV of VASP's. Its effect on the slabs is untested.", "warnings": ["Nothing tests how far the two crystals would react in time, or whether this interface could be grown. Other faces, endings or oxygen contents can give very different values."], "caution": "Some of these results are doubtful; see the notes after them.", "substrate": {"formula": "Sr2In2O5", "space_group": "Ima2", "lattice_lengths_A": [15.853, 6.059, 5.819], "face": "(100)", "cells_in_the_ending": 1, "outer_planes_before_relaxing": "InO, O₂ at 1.8 Å, Sr₂ at 2.3 Å (the cut goes through a plane of In₂O₂, and leaves it partly filled, with InO)", "on_the_relaxed_bare_face": "each element's outermost atom lies at a depth of 0.0 Å for Sr, 0.4 Å for O and 1.5 Å for In", "hse06_gap_eV": 2.3, "r2scan_rvv10_gap_without_spin_orbit_coupling_eV": 1.4, "spin_orbit_coupling_included": true, "bare_ionisation_energy_eV": 4.29, "bare_electron_affinity_eV": 2.0}, "film": {"formula": "MgSiAs2", "space_group": "I-42d", "lattice_lengths_A": [5.901, 5.901, 10.67], "face": "(101)", "cells_in_the_ending": 2, "outer_planes_before_relaxing": "As, Mg₂ at 0.6 Å, As₂ at 1.5 Å, Si₂ at 1.9 Å", "on_the_relaxed_bare_face": "each element's outermost atom lies at a depth of 0.0 Å for As, 0.7 Å for Mg and 2.1 Å for Si", "note": "The lattice lengths are the unstrained crystal's, and the bare levels the strained film's.", "hse06_gap_eV": 1.76, "r2scan_rvv10_gap_without_spin_orbit_coupling_eV": 1.47, "spin_orbit_coupling_included": true, "bare_ionisation_energy_eV": 5.23, "bare_electron_affinity_eV": 3.48}, "fit": "2 cells of MgSiAs₂(101) on 2 of Sr₂In₂O₅(100), with [010] along [001], in 70.5 Å² and 188 atoms; the film is strained by −0.6% and −1.4% in the plane and +0.8% along its normal", "values": {"valence_offset_eV": 0.31, "conduction_offset_eV": -0.23, "work_of_separation_J_per_m2": 1.37, "shortest_distance_across_A": 1.89, "interface_dipole_eV": 1.24, "alignment": "straddling (type I), with the lower conduction edge in MgSiAs₂ and the higher valence edge in MgSiAs₂"}, "standard_errors": {}, "definitions": {"valence_offset_eV": "The film's valence edge less the substrate's.", "conduction_offset_eV": "The film's conduction edge less the substrate's.", "work_of_separation_J_per_m2": "The energy to part the interface into two relaxed slabs, with the film still strained.", "shortest_distance_across_A": "The shortest distance between an atom of the substrate and one of the film.", "interface_dipole_eV": "How far joining raises the film's levels against the substrate's, from where a common vacuum level puts them."}, "search": ["the learned potential PET-MAD, with D3's dispersion, relaxed 64 placings of 2 pairs of endings, and has a work of separation of 2.14 J/m² for this one, against its own bare slabs", "Sr₂In₂O₅ ends, before relaxing and in one cell of its face, in InO, O₂ at 1.8 Å, Sr₂ at 2.3 Å (the cut goes through a plane of In₂O₂, and leaves it partly filled, with InO)", "MgSiAs₂(101) is made neutral by a partly filled outer plane, and ends, before relaxing and in 2 cells of its face, in As, Mg₂ at 0.6 Å, As₂ at 1.5 Å, Si₂ at 1.9 Å"], "other_endings": ["with MgSiAs₂ ending in Mg, As at 0.6 Å, Mg at 1.3 Å, As₂ at 2.1 Å, the search's own cells rank 0.09 J/m² behind in the same DFT, and that pair was taken no further"], "bonding": "shortest distance across 1.89 Å (Mg–O, the film's atom first); contacts within 1.17 times their covalent radii and 0.7 Å of both atoms' shortest: Mg–O 5.7 per nm² at 1.89–1.92 Å, Si–In 1.4 per nm² at 2.65 Å, As–In 5.7 per nm² at 2.73–3.02 Å, As–Sr 1.4 per nm² at 3.05 Å", "structure": {"cell_A": [[5.819, 0.0, 0.0], [0.0, 12.118, 0.0], [0.0, 0.0, 64.0]], "symbols": "In O O O Sr Sr O O In In O O Sr Sr O O In In O O O O Sr Sr O O In In O O Sr Sr O O In In O O O O Sr Sr O O In In O O Sr Sr O O In O In O O O Sr Sr O O In In O O Sr Sr O O In In O O O O Sr Sr O O In In O O Sr Sr O O In In O O O O Sr Sr O O In In O O Sr Sr O O In O As Mg Mg As As Si Si As As Si Si As As Mg Mg As As Mg Mg As As Si Si As As Si Si As As Mg Mg As As Mg Mg As As Si Si As As Si Si As As Mg Mg As As Mg Mg As As Si Si As As Si Si As As Mg Mg As As Mg Mg As As Si Si As As Si Si As As Mg Mg As", "substrate_atoms": 108, "positions_from_the_learned_potential_A": [[2.84, 5.62, 7.25], [2.9, 3.75, 6.91], [2.64, 0.56, 8.93], [5.49, 2.57, 9.13], [0.0, 0.28, 9.6], [3.04, 2.96, 9.31], [1.44, 4.58, 10.94], [4.34, 4.66, 10.95], [2.86, 0.04, 11.28], [5.77, 3.07, 11.14], [1.4, 1.53, 11.48], [4.33, 1.49, 11.57], [0.03, 5.91, 12.9], [2.94, 3.17, 12.9], [2.61, 5.58, 13.4], [5.52, 3.51, 13.4], [0.19, 2.65, 15.17], [3.1, 0.38, 15.17], [2.28, 2.32, 15.17], [5.19, 0.71, 15.17], [5.52, 3.51, 16.94], [2.61, 5.58, 16.94], [2.94, 3.17, 17.43], [0.03, 5.91, 17.43], [4.34, 1.48, 18.86], [1.43, 1.55, 18.86], [5.77, 3.03, 19.13], [2.86, 0.0, 19.13], [4.34, 4.58, 19.4], [1.43, 4.51, 19.4], [2.94, 2.89, 20.83], [0.03, 0.14, 20.83], [5.52, 2.55, 21.32], [2.61, 0.48, 21.32], [3.1, 5.68, 23.09], [0.19, 3.41, 23.09], [5.19, 5.35, 23.09], [2.28, 3.74, 23.09], [2.61, 0.48, 24.86], [5.52, 2.55, 24.86], [5.81, 0.14, 25.4], [2.93, 2.88, 25.39], [1.4, 4.49, 26.67], [4.35, 4.57, 26.82], [2.81, 12.1, 27.07], [5.75, 3.02, 27.09], [1.33, 1.45, 27.28], [4.25, 1.51, 27.3], [0.05, 5.82, 28.61], [2.71, 3.0, 28.84], [2.62, 5.46, 29.14], [0.23, 3.42, 29.26], [3.04, 0.21, 31.26], [4.08, 1.79, 30.58], [2.84, 11.68, 7.25], [2.9, 9.81, 6.91], [2.64, 6.62, 8.93], [5.49, 8.63, 9.13], [0.0, 6.33, 9.6], [3.04, 9.02, 9.31], [1.44, 10.64, 10.94], [4.34, 10.72, 10.95], [2.86, 6.1, 11.28], [5.77, 9.13, 11.14], [1.4, 7.59, 11.48], [4.33, 7.55, 11.57], [0.03, 11.97, 12.9], [2.94, 9.23, 12.9], [2.61, 11.64, 13.4], [5.52, 9.57, 13.4], [0.19, 8.71, 15.17], [3.1, 6.44, 15.17], [2.28, 8.38, 15.17], [5.19, 6.77, 15.17], [5.52, 9.57, 16.94], [2.61, 11.64, 16.94], [2.94, 9.23, 17.43], [0.03, 11.97, 17.43], [4.34, 7.54, 18.86], [1.43, 7.61, 18.86], [5.77, 9.09, 19.13], [2.86, 6.06, 19.13], [4.34, 10.64, 19.4], [1.43, 10.57, 19.4], [2.94, 8.94, 20.83], [0.03, 6.2, 20.83], [5.52, 8.61, 21.32], [2.61, 6.54, 21.32], [3.1, 11.74, 23.09], [0.19, 9.47, 23.09], [5.19, 11.41, 23.09], [2.28, 9.8, 23.09], [2.61, 6.54, 24.86], [5.52, 8.61, 24.86], [0.02, 6.23, 25.35], [2.92, 8.93, 25.39], [1.42, 10.55, 26.78], [4.32, 10.67, 26.79], [2.85, 6.03, 27.04], [5.75, 9.11, 27.14], [1.39, 7.57, 27.26], [4.32, 7.53, 27.28], [5.71, 12.1, 28.88], [2.95, 9.3, 28.73], [2.51, 11.7, 29.36], [5.45, 9.61, 29.25], [2.81, 6.42, 30.92], [2.12, 8.29, 30.67], [3.23, 3.59, 57.09], [3.82, 1.1, 56.28], [0.36, 7.46, 56.03], [2.61, 10.87, 56.1], [5.26, 4.82, 55.95], [4.26, 9.21, 55.5], [1.44, 3.34, 55.43], [0.21, 1.33, 54.94], [2.76, 7.43, 54.76], [1.35, 11.51, 54.17], [3.99, 5.53, 54.03], [5.55, 9.9, 53.6], [2.65, 3.72, 53.48], [1.2, 7.96, 52.72], [4.31, 1.74, 52.86], [2.49, 12.09, 52.15], [5.35, 6.04, 52.15], [4.14, 10.21, 51.47], [1.23, 4.15, 51.47], [2.67, 8.25, 50.62], [5.58, 2.19, 50.62], [4.13, 6.48, 50.16], [1.22, 0.42, 50.16], [5.78, 10.67, 49.51], [2.87, 4.61, 49.51], [1.22, 8.8, 48.85], [4.13, 2.74, 48.85], [5.58, 7.03, 48.4], [2.67, 0.97, 48.4], [1.23, 5.06, 47.55], [4.14, 11.12, 47.55], [2.47, 9.25, 46.91], [5.37, 3.19, 46.91], [4.14, 7.37, 46.26], [1.23, 1.31, 46.26], [2.67, 5.41, 45.41], [5.58, 11.47, 45.41], [4.13, 3.64, 44.96], [1.22, 9.7, 44.96], [5.78, 7.83, 44.31], [2.87, 1.77, 44.31], [1.22, 5.96, 43.65], [4.13, 12.02, 43.65], [5.58, 4.19, 43.19], [2.67, 10.25, 43.19], [1.23, 2.22, 42.35], [4.14, 8.28, 42.35], [2.47, 6.41, 41.7], [5.37, 0.35, 41.7], [4.14, 4.53, 41.06], [1.23, 10.59, 41.06], [2.67, 2.57, 40.21], [5.58, 8.63, 40.21], [4.13, 0.8, 39.75], [1.22, 6.86, 39.75], [5.78, 4.99, 39.1], [2.87, 11.05, 39.1], [1.22, 3.12, 38.44], [4.13, 9.18, 38.44], [5.58, 1.35, 37.99], [2.67, 7.41, 37.99], [1.23, 11.5, 37.14], [4.14, 5.44, 37.14], [2.52, 3.48, 36.52], [5.35, 9.67, 36.48], [4.22, 1.68, 35.65], [1.29, 7.87, 35.82], [2.61, 11.81, 35.02], [5.78, 5.74, 35.27], [4.09, 10.05, 34.48], [1.29, 3.96, 34.56], [0.01, 2.24, 33.58], [2.9, 8.16, 33.83], [1.23, 0.21, 33.18], [4.31, 6.26, 33.58], [5.32, 10.78, 32.58], [2.89, 4.5, 32.93], [0.3, 8.79, 30.84], [5.29, 3.2, 30.99], [5.4, 6.2, 31.57]], "relaxed_positions_A": [[2.84, 5.62, 7.25], [2.9, 3.75, 6.91], [2.64, 0.56, 8.93], [5.49, 2.57, 9.13], [0.0, 0.28, 9.6], [3.04, 2.96, 9.31], [1.44, 4.58, 10.94], [4.34, 4.66, 10.95], [2.86, 0.04, 11.28], [5.77, 3.07, 11.14], [1.4, 1.53, 11.48], [4.33, 1.49, 11.57], [0.03, 5.91, 12.9], [2.94, 3.17, 12.9], [2.61, 5.58, 13.4], [5.52, 3.51, 13.4], [0.19, 2.65, 15.17], [3.1, 0.38, 15.17], [2.28, 2.32, 15.17], [5.19, 0.71, 15.17], [5.52, 3.51, 16.94], [2.61, 5.58, 16.94], [2.94, 3.17, 17.43], [0.03, 5.91, 17.43], [4.34, 1.48, 18.86], [1.43, 1.55, 18.86], [5.77, 3.03, 19.13], [2.86, 0.0, 19.13], [4.34, 4.58, 19.4], [1.43, 4.51, 19.4], [2.94, 2.89, 20.83], [0.03, 0.14, 20.83], [5.52, 2.55, 21.32], [2.61, 0.48, 21.32], [3.1, 5.68, 23.09], [0.19, 3.41, 23.09], [5.19, 5.35, 23.09], [2.28, 3.74, 23.09], [2.61, 0.48, 24.86], [5.52, 2.55, 24.86], [5.84, 0.13, 25.37], [2.95, 2.87, 25.35], [1.42, 4.49, 26.69], [4.37, 4.59, 26.81], [2.82, 12.09, 27.07], [5.76, 3.01, 27.07], [1.33, 1.44, 27.29], [4.25, 1.52, 27.3], [-0.0, 5.82, 28.56], [2.73, 2.99, 28.82], [2.72, 5.47, 29.17], [0.26, 3.45, 29.26], [3.08, 0.16, 31.24], [4.12, 1.74, 30.53], [2.84, 11.68, 7.25], [2.9, 9.81, 6.91], [2.64, 6.62, 8.93], [5.49, 8.63, 9.13], [0.0, 6.33, 9.6], [3.04, 9.02, 9.31], [1.44, 10.64, 10.94], [4.34, 10.72, 10.95], [2.86, 6.1, 11.28], [5.77, 9.13, 11.14], [1.4, 7.59, 11.48], [4.33, 7.55, 11.57], [0.03, 11.97, 12.9], [2.94, 9.23, 12.9], [2.61, 11.64, 13.4], [5.52, 9.57, 13.4], [0.19, 8.71, 15.17], [3.1, 6.44, 15.17], [2.28, 8.38, 15.17], [5.19, 6.77, 15.17], [5.52, 9.57, 16.94], [2.61, 11.64, 16.94], [2.94, 9.23, 17.43], [0.03, 11.97, 17.43], [4.34, 7.54, 18.86], [1.43, 7.61, 18.86], [5.77, 9.09, 19.13], [2.86, 6.06, 19.13], [4.34, 10.64, 19.4], [1.43, 10.57, 19.4], [2.94, 8.94, 20.83], [0.03, 6.2, 20.83], [5.52, 8.61, 21.32], [2.61, 6.54, 21.32], [3.1, 11.74, 23.09], [0.19, 9.47, 23.09], [5.19, 11.41, 23.09], [2.28, 9.8, 23.09], [2.61, 6.54, 24.86], [5.52, 8.61, 24.86], [0.04, 6.24, 25.31], [2.95, 8.93, 25.36], [1.47, 10.51, 26.76], [4.36, 10.69, 26.8], [2.85, 6.03, 27.03], [5.77, 9.11, 27.13], [1.4, 7.55, 27.3], [4.32, 7.54, 27.27], [5.7, 12.1, 28.87], [2.97, 9.25, 28.75], [2.52, 11.65, 29.35], [5.48, 9.6, 29.24], [2.54, 6.32, 31.0], [2.14, 8.28, 30.78], [3.24, 3.62, 57.09], [3.82, 1.13, 56.28], [0.37, 7.49, 56.03], [2.62, 10.89, 56.1], [5.26, 4.85, 55.96], [4.26, 9.23, 55.5], [1.44, 3.37, 55.44], [0.21, 1.35, 54.95], [2.76, 7.46, 54.76], [1.36, 11.54, 54.18], [3.99, 5.56, 54.03], [5.55, 9.92, 53.61], [2.65, 3.74, 53.48], [1.2, 7.98, 52.72], [4.31, 1.76, 52.86], [2.5, 12.11, 52.15], [5.36, 6.06, 52.16], [4.14, 10.23, 51.47], [1.23, 4.18, 51.47], [2.67, 8.27, 50.62], [5.58, 2.21, 50.62], [4.14, 6.5, 50.17], [1.23, 0.44, 50.17], [5.78, 10.69, 49.52], [2.87, 4.63, 49.52], [1.22, 8.82, 48.86], [4.13, 2.77, 48.86], [5.58, 7.05, 48.4], [2.67, 0.99, 48.4], [1.23, 5.08, 47.56], [4.14, 11.14, 47.56], [2.47, 9.27, 46.91], [5.38, 3.21, 46.91], [4.14, 7.4, 46.27], [1.23, 1.34, 46.27], [2.67, 5.43, 45.42], [5.58, 11.49, 45.42], [4.14, 3.66, 44.96], [1.23, 9.72, 44.96], [5.78, 7.85, 44.31], [2.87, 1.79, 44.31], [1.22, 5.99, 43.65], [4.13, 12.05, 43.65], [5.58, 4.21, 43.2], [2.67, 10.27, 43.2], [1.23, 2.25, 42.35], [4.14, 8.3, 42.35], [2.47, 6.43, 41.7], [5.38, 0.38, 41.7], [4.14, 4.56, 41.06], [1.23, 10.62, 41.06], [2.67, 2.6, 40.21], [5.58, 8.65, 40.21], [4.14, 0.82, 39.76], [1.23, 6.88, 39.76], [5.78, 5.01, 39.11], [2.87, 11.07, 39.11], [1.22, 3.15, 38.45], [4.13, 9.21, 38.45], [5.58, 1.37, 37.99], [2.67, 7.43, 37.99], [1.23, 11.53, 37.15], [4.14, 5.47, 37.15], [2.54, 3.51, 36.51], [5.35, 9.69, 36.46], [4.24, 1.7, 35.67], [1.33, 7.95, 35.82], [2.59, 11.87, 35.02], [5.81, 5.82, 35.29], [4.1, 10.15, 34.49], [1.28, 4.02, 34.57], [0.0, 2.3, 33.57], [2.93, 8.24, 33.81], [1.24, 0.28, 33.14], [4.34, 6.35, 33.6], [5.32, 10.84, 32.58], [2.99, 4.49, 32.97], [0.32, 8.88, 30.87], [5.31, 3.15, 30.98], [5.39, 6.23, 31.55]], "largest_force_eV_per_A": 0.062}, "notes_on_the_results": {"warnings": ["Alone, the slab of Sr₂In₂O₅ has states deep in its gap, as a face that isn't fully reconstructed does. Its bare levels, the dipole and the work may therefore be far from a real surface's, and so may the line-up where the crystals hardly bond.", "The slab of MgSiAs₂ carries a field, by which its levels are put 0.18 eV higher at the interface than in its middle. The values are less sure for that.", "MgSiAs₂'s bare levels, and so the dipole, are those of its partly filled plane, and may be far from a real surface's. So may the line-up, where the crystals hardly bond.", "The joined cell has next to no gap in r²SCAN, so the offsets depend on how the states there are filled.", "The joined cell has rearranged, moving an atom of O in Sr₂In₂O₅ by 2.0 Å and an atom of Mg in MgSiAs₂ by 1.6 Å, and another search could end elsewhere.", "Alone, the slab of Sr₂In₂O₅ has rearranged, moving an atom of In by 3.5 Å. Its bare levels are that slab's, and the work is measured against it.", "Alone, the slab of MgSiAs₂ has rearranged, moving an atom of Mg by 3.3 Å. Its bare levels are that slab's, and the work is measured against it.", "The method joins the film to the table's slab again only where under 0.5 J/m² of work is left, so this joined cell is the search's own, and may not be the lowest. A lower one would have a higher work, and could have another line-up and dipole.", "The comparison with measurements had each search's own bare slabs and joined cell, so it doesn't test a work that is found this way."]}, "run_times": ["structure search with the learned potential PET-MAD and D3 (188 atoms): 560 s on 16 vCPUs (Intel Xeon).", "r²SCAN+rVV10 potentials and edges of a bulk crystal in our DFT code, 2 runs (8 to 18 atoms): 13 to 14 s each on 16 vCPUs (AMD EPYC, Intel Xeon).", "HSE06 band edges of a bulk crystal in our DFT code (18 atoms): 15 s on 60 vCPUs (AMD EPYC).", "HSE06 band edges of a bulk crystal in our DFT code (8 atoms): 16 s on 16 vCPUs (AMD EPYC).", "r²SCAN+rVV10 relaxation of a slab in our DFT code, 5 runs (80 to 188 atoms): 196 to 2,473 s each on 16 vCPUs (Intel Xeon).", "r²SCAN+rVV10 single point of a slab in our DFT code, 5 runs (80 to 188 atoms): 89 to 437 s each on 16 vCPUs (AMD EPYC, Intel Xeon).", "r²SCAN+rVV10 single point of the table's slab in our DFT code (108 atoms): 94 s on 16 vCPUs (AMD EPYC).", "HSE06 band edges of Sr₂In₂O₅, at listed points and over the zone, in our DFT code (18 atoms): 29 s on 16 vCPUs (Intel Xeon).", "HSE06 band edges of MgSiAs₂, at listed points and over the zone, in our DFT code (8 atoms): 13 s on 16 vCPUs (AMD EPYC)."]}